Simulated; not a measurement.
{"property": "binding of a point defect to a dislocation", "host": "Ta", "host_structure": "bcc", "dislocation": "1/2⟨111⟩ 71° mixed dislocation", "burgers_vector": "1/2⟨111⟩, 2.84 Å long", "line": "⟨111⟩", "glide_plane": "{110}", "defect": "Ti in place of Ta", "series": ["Substitutes for Ta, and its vacancy, at the 1/2⟨111⟩ 71° mixed dislocation in Ta, by defect", "Ti in place of Ta at the dislocations of Ta, by dislocation", "Substitutional Ti at the 1/2⟨111⟩ 71° mixed dislocation in bcc elements, by host"], "definition": "The defect's energy in the perfect crystal less that at its best place found at the core, each over the same cell without it, so that a positive value means attraction. The defect is defined by the atoms added and removed, and may take any shape.", "cell": "A periodic cell of 414 atoms, 8.5 Å long along the line, has two straight dislocations of opposite sign. Each lies 19 Å from the nearest other, and the cell was strained to cancel its mean normal stresses across the line, which leaves shear stresses of up to 0.2 GPa. One dislocation takes the defect.", "method": "Plane-wave PAW DFT in our DFT code, at 0 K, with no vibrations or spin–orbit coupling. Every run has a cutoff of 330 eV (the middle of its fade, and below the program's default for many elements), with our DFT code's larger frozen core for Ta, and Gaussian smearing of 0.25 eV. PBEsol relaxed the structures, at its own lattice. The values in r²SCAN and RPBE are single points on those, scaled to each one's own volume. Each supercell's energy follows our DFT code's search for lower electronic states, magnetic ones included. The reference is a perfect supercell of 216 atoms with the same length along the line. Forces are under 0.02 eV/Å, with the atoms over 11 Å across the line from the defect held, on a 1×1×2 k-mesh that is shifted by a quarter step. Half-shifted meshes of 2×2×7 and 3×3×7 in the two cells, run from the same moments with no new search, change PBEsol's binding by -0.01 eV, which is added to each method's value. They also decide between places within 0.08 eV.", "search": "At the core the learned potential PET-MAD made 33 relaxations, from unlike sites and from random leaps. DFT relaxed 5 structures: the lowest of those and some sites picked for their strain or bonding. The perfect crystal was searched likewise, with 1 in DFT.", "known_errors": "This kind of calculation narrowly missed its check against measurements. r²SCAN gave 9 of 13 bindings within a factor of 1.5 (median error 18%), while H in Al, N in Fe, O in Ta and Ag in Al were 36 to 70% too weak. Differences between like cases had 13 of 16 signs right, but a median error of 53%, where 50% was allowed. That covers only the hosts Al, Fe, Ni, Cu, Ag, Ta and W. In a test with embedded-atom potentials, this cell bound a vacancy 14% more strongly in W and 15% more strongly in Fe than a cell over twice as wide. In 5 DFT repeats, a line at least half as long again changed the binding by 0.015 eV (3%) on average. In 11 random cases, a search twice as wide and from another seed changed none by over 0.03 eV (3%). On nine bindings in Al, Cu, Mo and W, eight of them in smaller cells, r²SCAN in VASP differed by 0.012 eV (2%) on average, and by at most 0.035 eV (9%). On 27 in Al, Nb and Ta it differed by 0.029 eV (4%) on average, and most for Fe, whose moments differed too: by 0.12 eV (14%) in Ta, and by 0.23 eV in Nb, where our DFT code found no binding. In 58 tests of r²SCAN, PBEsol and RPBE on small cells, these settings gave forces within 0.5% of those at 600 eV with the default cores.", "binding_energy_eV": {"PBEsol": 0.38, "r²SCAN": 0.36, "RPBE": 0.32}, "agreement": "All find attraction. They span 0.06 eV, or 17% of their mean size.", "by_place": {"about": "PBEsol's binding at each unlike place that it relaxed, on the relaxations' mesh, plus the finer meshes' change of the best place's binding. So the other rows can be 0.1 eV off.", "columns": ["x from the core's middle (Å)", "y", "the clean site's volume (% over the crystal's)", "nearest atoms", "binding (eV)"], "rows": [[-1.2, -0.6, -4.4, "10 Ta at 2.55–3.16 Å", 0.38], [1.2, -0.6, -4.3, "10 Ta at 2.55–3.17 Å", 0.38], [-3.7, -0.4, -1.4, "9 Ta at 2.55–3.10 Å", 0.22], [-1.4, 1.9, 9.8, "13 Ta at 2.81–3.47 Å", 0.12], [-2.6, -12.3, -0.2, "14 Ta at 2.82–3.28 Å", 0.01, "between the dislocations"]]}, "structures_in_PBEsol": {"about": "Of the main states. Atoms are given in Å from the guest, with z along the line, and at the core y normal to {110}. The crystal's nearest neighbours are 2.84 Å apart. A Löwdin charge depends on its basis, and suits only a comparison of the two places.", "clean_core": {"atoms_unlike_the_crystal's_by_common_neighbour_analysis_in_2.84_ang_of_line": {"other": 4}}, "at_the_core": {"ang_from_the_core's_middle": 1.3, "side": "the extra half-plane's (compressed)", "clean_site's_Voronoi_volume_percent_over_the_crystal's": -4.4, "nearest_atoms": "10 Ta at 2.55–3.16 Å", "ang_off_its_site": 0.02, "host_atoms_that_moved_over_0.3_bonds": 0, "Lowdin_charge_e": 0.32, "moment_added_to_the_cell_muB": 0.0, "atoms": ["Ti 0.00 0.00 0.00", "Ta -2.39 0.22 -0.83", "Ta 2.31 0.04 1.08", "Ta 1.19 -2.40 -0.87", "Ta -0.30 2.47 1.35", "Ta 0.00 0.02 -2.83", "Ta 0.01 0.02 2.83", "Ta -1.35 -2.28 1.06", "Ta -0.29 2.47 -1.47", "Ta 2.35 0.03 -1.74", "Ta -2.43 0.22 2.00", "Ta -1.35 -2.29 -1.78", "Ta 1.19 -2.40 1.97", "Ta 2.73 2.50 -0.26", "Ta -3.23 2.63 0.33"]}, "in_the_perfect_crystal": {"nearest_atoms": "14 Ta at 2.84–3.27 Å", "ang_off_its_site": 0.0, "host_atoms_that_moved_over_0.3_bonds": 0, "Lowdin_charge_e": 0.39, "moment_added_to_the_cell_muB": 0.0, "atoms": ["Ti 0.00 0.00 0.00", "Ta 1.34 -2.32 -0.95", "Ta -2.68 0.00 -0.95", "Ta -1.34 2.32 0.95", "Ta 2.68 0.00 0.95", "Ta -1.34 -2.32 0.95", "Ta 0.00 0.00 -2.84", "Ta 0.00 0.00 2.84", "Ta 1.34 2.32 -0.95", "Ta -1.33 -2.31 -1.89", "Ta 1.33 2.31 1.89", "Ta 1.33 -2.31 1.89", "Ta -2.67 0.00 1.89", "Ta -1.33 2.31 -1.89", "Ta 2.67 0.00 -1.89"]}}, "run_times": ["PBEsol relaxation of the host alone in the dipole's cell, with a search for lower electronic states, in our DFT code (414 atoms): 94 s on one H200.", "a search of a defect's sites and shapes, with the learned potential PET-MAD, 2 runs (216 to 414 atoms): 51 to 105 s each on 16 vCPUs (AMD EPYC, Intel Xeon).", "PBEsol relaxation of the defect in the dipole's cell, with a search for lower electronic states, in our DFT code, 5 runs (414 atoms): 89 to 93 s each on one H100.", "PBEsol single point of the host alone in the dipole's cell, on a finer mesh, in our DFT code (414 atoms): 33 s on one H200.", "PBEsol single point of the defect in the dipole's cell, on a finer mesh, in our DFT code, 2 runs (414 atoms): 30 s each on one H100.", "r²SCAN single point of the defect in the dipole's cell, with a search for lower electronic states, in our DFT code (414 atoms): 132 s on one H100.", "r²SCAN single point of the host alone in the dipole's cell, with a search for lower electronic states, in our DFT code (414 atoms): 128 s on one H100.", "RPBE single point of the defect in the dipole's cell, with a search for lower electronic states, in our DFT code (414 atoms): 74 s on one H100.", "RPBE single point of the host alone in the dipole's cell, with a search for lower electronic states, in our DFT code (414 atoms): 69 s on one H200.", "PBEsol relaxation of the host alone in the perfect supercell, with a search for lower electronic states, in our DFT code (216 atoms): 680 s on 16 vCPUs (AMD EPYC).", "PBEsol relaxation of the defect in the perfect supercell, with a search for lower electronic states, in our DFT code (216 atoms): 863 s on 16 vCPUs (AMD EPYC).", "PBEsol single point of the host alone in the perfect supercell, on a finer mesh, in our DFT code (216 atoms): 20 s on one H200.", "PBEsol single point of the defect in the perfect supercell, on a finer mesh, in our DFT code (216 atoms): 19 s on one H100.", "r²SCAN single point of the defect in the perfect supercell, with a search for lower electronic states, in our DFT code (216 atoms): 1,617 s on 16 vCPUs (AMD EPYC).", "r²SCAN single point of the host alone in the perfect supercell, with a search for lower electronic states, in our DFT code (216 atoms): 1,587 s on 16 vCPUs (AMD EPYC).", "RPBE single point of the defect in the perfect supercell, with a search for lower electronic states, in our DFT code (216 atoms): 762 s on 16 vCPUs (AMD EPYC).", "RPBE single point of the host alone in the perfect supercell, with a search for lower electronic states, in our DFT code (216 atoms): 688 s on 16 vCPUs (AMD EPYC)."]}